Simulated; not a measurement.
{"series": "Grain boundaries in TaC (rock salt): symmetric tilt about [001]", "what_changes": "the tilt angle, which is 0° on (100)", "about": "These values are gathered from the members' own records, and the series may have further members that aren't given here. A pair of members is compared in the methods that have both. The methods disagree on it if two put it in opposite orders, each by more than any stated margin, and it's otherwise too close to tell if one is within that margin. Signs are counted likewise. A percentage is null where the mean size is within the margin. Agreement between methods doesn't show that they're right.", "quantities": [{"quantity": "the boundary's energy, in J/m²", "methods_and_checks": ["DFT at 0 K in the DFT code, on the lowest form that a search with potentials found, but for any that was set aside. r²SCAN relaxed it, and PBEsol and RPBE are single points, scaled to their own bulk volumes. The boundary has the crystal's own composition. The parted faces keep the boundary's repeat, with no larger reconstruction, and may keep part of the boundary. A larger repeat or a further search may find a weaker cut. Our energies of conducting compounds' boundaries have no lab check, as we found no usable measurement."], "members": [{"member": "28.1°, Σ17 (410)[001] symmetric tilt boundary", "r²SCAN": 2.269, "PBEsol": 2.61, "RPBE": 1.978}, {"member": "36.9°, Σ5 (310)[001] symmetric tilt boundary", "r²SCAN": 2.059, "PBEsol": 2.438, "RPBE": 1.803}, {"member": "53.1°, Σ5 (210)[001] symmetric tilt boundary", "r²SCAN": 1.807, "PBEsol": 2.17, "RPBE": 1.629}, {"member": "67.4°, Σ13 (320)[001] symmetric tilt boundary", "r²SCAN": 2.138, "PBEsol": 2.348, "RPBE": 1.973}], "agreement": {"margin": 0.02, "all methods": {"on_each_member's_sign": {"agree": 4, "disagree": 0}, "on_each_pair's_order": {"agree": 4, "disagree": 1, "too_close_to_tell": 1}}, "PBEsol against r²SCAN": {"on_each_member's_sign": {"agree": 4, "disagree": 0}, "on_each_pair's_order": {"agree": 5, "disagree": 1}, "mean_difference": 0.323, "mean_absolute_difference_as_percent_of_the_mean_size": 15.6, "mean_absolute_difference_in_changes_between_members_as_percent_of_their_mean_size": 36.1}, "RPBE against r²SCAN": {"on_each_member's_sign": {"agree": 4, "disagree": 0}, "on_each_pair's_order": {"agree": 5, "disagree": 0, "too_close_to_tell": 1}, "mean_difference": -0.223, "mean_absolute_difference_as_percent_of_the_mean_size": 10.8, "mean_absolute_difference_in_changes_between_members_as_percent_of_their_mean_size": 31.1}}}, {"quantity": "the work of separation, in J/m²", "methods_and_checks": ["DFT at 0 K in the DFT code, on the lowest form that a search with potentials found, but for any that was set aside. r²SCAN relaxed it, and PBEsol and RPBE are single points, scaled to their own bulk volumes. The boundary has the crystal's own composition. The parted faces keep the boundary's repeat, with no larger reconstruction, and may keep part of the boundary. A larger repeat or a further search may find a weaker cut. Our energies of conducting compounds' boundaries have no lab check, as we found no usable measurement."], "members": [{"member": "28.1°, Σ17 (410)[001] symmetric tilt boundary", "r²SCAN": 1.99, "PBEsol": 2.06, "RPBE": 1.57}, {"member": "36.9°, Σ5 (310)[001] symmetric tilt boundary", "r²SCAN": 2.44, "PBEsol": 2.51, "RPBE": 1.97}, {"member": "53.1°, Σ5 (210)[001] symmetric tilt boundary", "r²SCAN": 3.26, "PBEsol": 3.35, "RPBE": 2.68}, {"member": "67.4°, Σ13 (320)[001] symmetric tilt boundary", "r²SCAN": 2.62, "PBEsol": 2.87, "RPBE": 1.99}], "agreement": {"margin": 0.04, "all methods": {"on_each_member's_sign": {"agree": 4, "disagree": 0}, "on_each_pair's_order": {"agree": 5, "disagree": 0, "too_close_to_tell": 1}}, "PBEsol against r²SCAN": {"on_each_member's_sign": {"agree": 4, "disagree": 0}, "on_each_pair's_order": {"agree": 6, "disagree": 0}, "mean_difference": 0.12, "mean_absolute_difference_as_percent_of_the_mean_size": 4.7, "mean_absolute_difference_in_changes_between_members_as_percent_of_their_mean_size": 14.0}, "RPBE against r²SCAN": {"on_each_member's_sign": {"agree": 4, "disagree": 0}, "on_each_pair's_order": {"agree": 5, "disagree": 0, "too_close_to_tell": 1}, "mean_difference": -0.525, "mean_absolute_difference_as_percent_of_the_mean_size": 20.4, "mean_absolute_difference_in_changes_between_members_as_percent_of_their_mean_size": 18.5}}}, {"quantity": "the excess volume, in Å³/Å²", "methods_and_checks": ["DFT at 0 K in the DFT code, on the lowest form that a search with potentials found, but for any that was set aside. r²SCAN relaxed it, and PBEsol and RPBE are single points, scaled to their own bulk volumes. The boundary has the crystal's own composition. The parted faces keep the boundary's repeat, with no larger reconstruction, and may keep part of the boundary. A larger repeat or a further search may find a weaker cut. Our energies of conducting compounds' boundaries have no lab check, as we found no usable measurement."], "members": [{"member": "28.1°, Σ17 (410)[001] symmetric tilt boundary", "r²SCAN": 1.38}, {"member": "36.9°, Σ5 (310)[001] symmetric tilt boundary", "r²SCAN": 1.33}, {"member": "53.1°, Σ5 (210)[001] symmetric tilt boundary", "r²SCAN": 1.01}, {"member": "67.4°, Σ13 (320)[001] symmetric tilt boundary", "r²SCAN": 0.52}]}]}